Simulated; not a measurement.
{"material": "amorphous Si₆₄Al₂₁Ta₁₅ oxynitride with 38% N", "family": "silicate, aluminate and oxynitride glasses", "design": {"Al": 21, "Mg": 0, "Sr": 0, "La": 0, "Y": 0, "Sc": 0, "Ta": 15, "Ti": 0, "nitrogen": 38}, "nominal_atomic_percent": {"Si": 24.1, "Al": 7.91, "Ta": 5.65, "O": 38.65, "N": 23.69}, "method": "One small cell of this glass, which a learned potential quenched from the melt. r²SCAN in the DFT code relaxed the atoms without spin, in a cell whose volume the potential had set, and HSE06 was run on the result. A gap lies between a cell's highest filled and lowest empty levels at Γ, so tail and defect states count. The formation energy is from the elements' crystals and O₂ and N₂ molecules, with no correction. The quench is many orders of magnitude faster than any real melt's, and the glass has no hydrogen or pores, so a deposited film may be denser or lighter. This composition may crystallise, unmix or lose nitrogen when it is really melted.", "check_against_measurements": "None of these values has been checked against measurements.", "atoms_in_the_cell": {"Al": 7, "N": 19, "O": 32, "Si": 20, "Ta": 4}, "shows_crystalline_order": false, "formation_energy_ev_per_atom": -2.148, "r2scan_gap_ev": 2.759, "hse06_gap_ev": 3.724, "relaxation": {"converged": true, "steps": 8, "energy_change_ev": -0.195, "largest_force_left_ev_per_angstrom": 0.011}, "structure_from_the_learned_potential": {"cubic_cell_side_angstrom": 10.179, "positions_angstrom": {"Al": [[0.123, 8.873, 8.566], [6.278, 6.401, 9.131], [1.457, 8.472, 5.795], [2.086, 7.391, 0.386], [4.48, 3.182, 6.081], [6.727, 9.172, 7.664], [6.743, 2.301, 3.625]], "N": [[6.231, 9.777, 1.147], [9.395, 1.868, 6.372], [2.993, 3.332, 2.585], [4.602, 5.65, 3.006], [5.011, 8.356, 3.875], [5.154, 9.558, 6.994], [8.622, 2.502, 3.756], [2.667, 5.503, 0.724], [7.177, 5.301, 8.031], [3.208, 4.301, 5.245], [0.194, 9.328, 6.804], [8.99, 9.428, 9.759], [3.77, 0.559, 3.607], [6.751, 8.102, 9.121], [3.794, 7.83, 1.216], [9.641, 6.982, 3.754], [3.14, 0.675, 1.232], [5.085, 5.564, 10.161], [10.15, 4.451, 5.288]], "O": [[1.552, 2.921, 7.231], [0.903, 7.696, 1.603], [7.537, 3.954, 5.706], [7.042, 6.722, 3.627], [8.271, 3.774, 10.177], [4.026, 1.524, 6.311], [9.475, 0.074, 4.336], [1.152, 1.531, 3.176], [6.41, 0.806, 4.485], [7.624, 1.414, 9.92], [8.392, 6.445, 6.025], [9.415, 5.79, 9.819], [8.475, 5.274, 2.142], [5.118, 1.62, 9.807], [2.899, 2.91, 9.79], [1.799, 8.221, 4.096], [9.594, 3.947, 7.943], [1.515, 8.056, 9.108], [5.766, 6.028, 5.618], [0.97, 6.632, 6.026], [1.671, 5.673, 3.121], [2.459, 5.392, 7.976], [9.413, 0.987, 1.619], [8.006, 7.772, 1.49], [7.841, 9.763, 6.539], [0.485, 3.977, 1.372], [0.005, 1.596, 9.128], [4.677, 3.864, 7.694], [5.309, 3.272, 4.369], [2.849, 9.445, 6.181], [3.048, 0.494, 8.662], [6.26, 2.233, 1.96]], "Si": [[9.261, 0.144, 5.993], [3.682, 0.178, 7.233], [4.021, 4.157, 3.712], [8.962, 3.182, 5.271], [2.71, 1.56, 2.682], [7.532, 8.777, 0.295], [7.153, 5.428, 6.326], [9.708, 1.274, 3.213], [9.282, 4.69, 0.905], [3.509, 1.4, 9.942], [8.317, 6.783, 2.705], [5.516, 6.714, 4.079], [8.533, 4.731, 8.847], [1.039, 7.227, 3.114], [6.318, 1.283, 0.68], [9.758, 6.127, 5.224], [0.059, 2.451, 7.727], [1.904, 4.549, 1.944], [9.135, 0.875, 0.019], [4.198, 6.149, 1.349]], "Ta": [[4.951, 9.978, 4.968], [1.711, 4.632, 6.341], [3.657, 4.517, 9.139], [4.471, 9.409, 2.075]]}}, "structure_relaxed_by_dft": {"cubic_cell_side_angstrom": 10.179, "positions_angstrom": {"Al": [[0.151, 8.889, 8.56], [6.249, 6.406, 9.129], [1.51, 8.466, 5.811], [2.072, 7.403, 0.411], [4.435, 3.147, 6.088], [6.783, 9.174, 7.657], [6.731, 2.305, 3.624]], "N": [[6.237, 9.794, 1.1], [9.352, 1.838, 6.352], [2.977, 3.337, 2.605], [4.588, 5.664, 3.018], [5.103, 8.382, 3.832], [5.22, 9.621, 7.016], [8.612, 2.519, 3.738], [2.659, 5.503, 0.73], [7.133, 5.296, 8.022], [3.188, 4.313, 5.27], [0.239, 9.34, 6.796], [8.991, 9.439, 9.74], [3.778, 0.569, 3.629], [6.779, 8.081, 9.11], [3.81, 7.826, 1.22], [9.656, 7.055, 3.815], [3.181, 0.685, 1.262], [5.07, 5.555, 10.155], [10.137, 4.453, 5.305]], "O": [[1.487, 2.928, 7.201], [0.906, 7.705, 1.64], [7.52, 3.962, 5.689], [7.065, 6.596, 3.6], [8.228, 3.809, 0.035], [3.981, 1.498, 6.31], [9.483, 0.062, 4.3], [1.141, 1.53, 3.177], [6.4, 0.857, 4.558], [7.61, 1.439, 9.877], [8.39, 6.446, 6.06], [9.411, 5.781, 9.745], [8.621, 5.341, 2.124], [5.108, 1.69, 9.806], [2.856, 2.896, 9.798], [1.886, 8.151, 4.13], [9.506, 3.91, 7.925], [1.52, 8.051, 9.116], [5.764, 6.076, 5.622], [0.967, 6.611, 6.07], [1.612, 5.639, 3.123], [2.474, 5.379, 8.015], [9.379, 1.004, 1.604], [8.003, 7.798, 1.509], [7.874, 9.665, 6.468], [0.499, 3.963, 1.291], [10.164, 1.602, 9.118], [4.67, 3.826, 7.701], [5.263, 3.279, 4.381], [2.928, 9.391, 6.208], [3.053, 0.489, 8.683], [6.251, 2.232, 1.965]], "Si": [[9.274, 0.104, 5.955], [3.726, 0.154, 7.262], [3.993, 4.182, 3.723], [8.95, 3.176, 5.264], [2.71, 1.554, 2.709], [7.538, 8.768, 0.289], [7.143, 5.433, 6.316], [9.696, 1.281, 3.195], [9.312, 4.716, 0.857], [3.512, 1.404, 9.951], [8.366, 6.814, 2.727], [5.548, 6.73, 4.06], [8.475, 4.709, 8.848], [1.055, 7.214, 3.145], [6.315, 1.318, 0.66], [9.751, 6.142, 5.25], [10.177, 2.436, 7.711], [1.882, 4.543, 1.934], [9.111, 0.885, 0.003], [4.179, 6.144, 1.346]], "Ta": [[4.946, 9.987, 4.975], [1.688, 4.64, 6.359], [3.664, 4.479, 9.145], [4.5, 9.402, 2.056]]}}, "run_times": ["a learned potential's quench at 7 K/ps in LAMMPS, 4 melts to a run, 4 runs (398 to 404 atoms): 4,246 to 4,411 s each on 4 vCPUs (AMD EPYC).", "a learned potential's quench of 6 small cells in LAMMPS (80 atoms): 305 s on 4 vCPUs (AMD EPYC).", "r²SCAN relaxation, 6 runs (77 to 82 atoms): 25 to 61 s each on 16 vCPUs (AMD EPYC, Intel Xeon).", "r²SCAN single point, 6 runs (77 to 82 atoms): 7 to 12 s each on 16 vCPUs (AMD EPYC, Intel Xeon).", "HSE06 single point, 6 runs (77 to 82 atoms): 13 to 21 s each on 16 vCPUs (AMD EPYC, Intel Xeon)."]}